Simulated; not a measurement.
{"subject": "Diffusion of B along the Σ9 (221)[1-10] symmetric tilt boundary of Rh (fcc)", "series": ["Solutes and the host's own atoms diffusing along the Σ9 (221)[1-10] symmetric tilt boundary of Rh (fcc), in which the moving element changes", "Diffusion of B along grain boundaries of Rh (fcc), in which the boundary changes", "Diffusion of B along the Σ9 (221)[1-10] symmetric tilt boundary of metals, in which the host changes"], "method": "Plane-wave PAW r²SCAN, at a cutoff of 450 eV, with no spin–orbit coupling, zero-point energy, tunnelling or entropy. The periodic cell has 152 sites and one defect, 9.7 Å from its images. Its size is fixed, as are the atoms at its second boundary, 12.3 Å away. The perfect crystal's cell has 108 sites, and meshes that are about as dense. A learned potential proposed the defect's forms and the hops between them, some of several atoms at once, within about 4.5 Å of the boundary. An optimiser of ours then relaxed on r²SCAN's forces the forms that might be lowest, and the forms and saddles of the lowest routes, aiming at 0.03 eV/Å, on 4 k-points and with a Gaussian smearing of 0.25 eV. Those runs had no spin. Hops in which atoms pass from site to site in a ring round the cell were left out. Each relaxed hop was traced from end to end, in steps that move no atom by more than about 1 Å, so a short one may have no points but its ends and its top. No frequencies were calculated. Each energy is a single point on 28 k-points, with a search for lower electronic states, extrapolated from a smearing of 0.15 eV. There the program solves a few k-points and interpolates to the rest, and the search's trials take a coarser mesh. The other methods are such single points on r²SCAN's deciding structures, on 28 k-points, scaled to their own volume of Rh: PBEsol (360 eV, lengths × 0.9943) and RPBE (360 eV, lengths × 1.0142). Lengths, charges and moments are r²SCAN's. A route is a chain of hops that carries B on without end, at least partly along the named direction, and its migration barrier is its highest point over that defect's lowest form. Each activation energy counts from the lowest state in its own cell, so where the boundary binds the mover it can have a higher one than the crystal and still carry more. An activation energy adds the cost of forming that defect from the lowest state of B in the same cell, with the host's atoms taken from or given to the perfect crystal. B was made to travel only as an interstitial.", "known_errors": "In random cases without a gap, a second search, twice as hard and on another potential, changed the easiest direction's value by 0.03 eV on average (2% of the mean value), and by over 0.1 eV in 4 of 32, and the other direction's by 0.02 eV on average (1% of the mean value), and by over 0.1 eV in 3 of 32. In tests, mostly of metals' grain boundaries, a new search in a cell of about twice the area changed the easiest direction's value by 0.15 eV on average (8% of the mean value), and by over 0.1 eV in 7 of 12, and the other direction's by 0.13 eV on average (6% of the mean value), and by over 0.1 eV in 3 of 11. One ordered boundary or interface at 0 K isn't a real one, which is more disordered and has many routes.", "lab_check": "This sort missed its lab check, of activation energies in metals. Differences between guests in one metal were off by 0.41 eV, or 148% of their measured size. Differences between metals' self-diffusion were off by 0.50 eV, or 54% of their measured size. Most guests' measurements are of the triple product, which includes segregation, and were compared with the route's top over the guest in the perfect crystal. The median of three of our higher-energy boundaries stood for a polycrystal. Each was taken in its easiest direction, though a real polycrystal needs the harder ones too.", "clean_boundary": {"method": "r²SCAN", "crystal": "fcc", "sigma": 9, "disorientation_deg": 38.94, "energy_J_m2": 1.179, "excess_volume_A": 0.27, "work_of_separation_J_m2": 3.84, "roomiest_hole_radius_A": 2.08, "roomiest_hole_radius_in_the_bulk_A": 1.9, "repeat_in_coincidence_cells": 1, "found_by": "A search of 1,850 trials on interatomic potentials, ranked by the learned PET-MAD, varied the grains' slide, the boundary's number of atoms and its repeat, at the crystal's composition. r²SCAN relaxed the lowest candidates, and this is the lowest of those that ended soundly, or the simplest that ties with it."}, "in_the_perfect_crystal": [{"defect": "B on a site", "searched": {"PET-MAD": {"starts": 5, "forms": 1}, "r²SCAN": {"forms": 1}}, "forms": [{"form": "A", "B": {"neighbours_A": {"Rh": [2.03, 2.03, 2.03, 2.03]}, "next_atom_beyond_those_A": 2.49, "Voronoi_volume_A3": 12.1, "from_the_nearest_Rh_site_A": 1.3, "Bader_charge_e": 0.33}, "over_the_lowest_form_eV": {"r²SCAN": 0.0}}], "lowest_form_over_the_lowest_state_of_B_here_eV": {"r²SCAN": 1.23, "PBEsol": 1.35, "RPBE": 1.25}}, {"defect": "B as an interstitial", "searched": {"PET-MAD": {"starts": 23, "forms": 2, "paths": 8}, "r²SCAN": {"forms": 2, "paths": 1, "further_tops_looked_at": 4}}, "forms": [{"form": "A", "B": {"neighbours_A": {"Rh": [2.03, 2.03, 2.03, 2.03, 2.03, 2.03]}, "next_atom_beyond_those_A": 3.32, "Voronoi_volume_A3": 8.3, "Bader_charge_e": 0.31}, "over_the_lowest_form_eV": {"r²SCAN": 0.0}}], "lowest_form_over_the_lowest_state_of_B_here_eV": {"r²SCAN": 0.0, "PBEsol": 0.0, "RPBE": 0.0}, "main_hops": [{"hop": 1, "between_forms": ["A", "A"], "atoms_that_move_A": [["B", 2.69]], "B_at_the_top": {"neighbours_A": {"Rh": [1.88, 1.88, 1.88, 1.98]}, "next_atom_beyond_those_A": 2.97, "Voronoi_volume_A3": 10.0, "Bader_charge_e": 0.87}, "top_over_its_two_ends_eV": {"r²SCAN": [2.17, 2.17]}, "top_over_the_lowest_form_eV": {"r²SCAN": 2.17}}], "lowest_route_in_any_direction": {"hops_in_a_repeat": 1, "repeat_A": 2.69, "highest_hop": 1, "migration_barrier_eV": {"r²SCAN": 2.17, "PBEsol": 2.31, "RPBE": 2.04}}}], "at_the_boundary": [{"defect": "B on a site", "searched": {"PET-MAD": {"starts": 23, "forms": 7}, "r²SCAN": {"forms": 2}}, "forms": [{"form": "A", "B": {"height_A": 0.15, "neighbours_A": {"Rh": [2.08, 2.12, 2.12, 2.17, 2.17]}, "next_atom_beyond_those_A": 2.81, "Voronoi_volume_A3": 11.0, "from_the_nearest_Rh_site_A": 0.73, "Bader_charge_e": 0.24}, "host_atoms_well_off_their_sites": 1, "over_the_lowest_form_eV": {"r²SCAN": 0.0}}], "lowest_form_over_the_lowest_state_of_B_here_eV": {"r²SCAN": 1.14, "PBEsol": 1.23, "RPBE": 1.06}}, {"defect": "B as an interstitial", "searched": {"PET-MAD": {"starts": 71, "forms": 12, "paths": 151}, "r²SCAN": {"forms": 7, "paths": 6, "further_tops_looked_at": 6}}, "forms": [{"form": "A", "B": {"height_A": 0.47, "neighbours_A": {"Rh": [2.08, 2.13, 2.13, 2.21, 2.29, 2.29, 2.57, 2.57]}, "next_atom_beyond_those_A": 3.4, "Voronoi_volume_A3": 10.0, "Bader_charge_e": 0.17}, "over_the_lowest_form_eV": {"r²SCAN": 0.0}}, {"form": "B", "B": {"height_A": 2.25, "neighbours_A": {"Rh": [2.04, 2.04, 2.05, 2.06, 2.06, 2.06]}, "next_atom_beyond_those_A": 3.21, "Voronoi_volume_A3": 8.6, "Bader_charge_e": 0.31}, "over_the_lowest_form_eV": {"r²SCAN": 0.76}}, {"form": "C", "B": {"height_A": 3.58, "neighbours_A": {"Rh": [2.02, 2.02, 2.03, 2.03, 2.05, 2.05]}, "next_atom_beyond_those_A": 3.25, "Voronoi_volume_A3": 8.4, "Bader_charge_e": 0.32}, "over_the_lowest_form_eV": {"r²SCAN": 1.01}}, {"form": "D", "B": {"height_A": 2.97, "neighbours_A": {"Rh": [2.01, 2.02, 2.03, 2.03, 2.04, 2.04]}, "next_atom_beyond_those_A": 3.3, "Voronoi_volume_A3": 8.4, "Bader_charge_e": 0.29}, "over_the_lowest_form_eV": {"r²SCAN": 1.1}}, {"form": "E", "B": {"height_A": 1.79, "neighbours_A": {"Rh": [2.0, 2.01, 2.01, 2.01, 2.01, 2.02]}, "next_atom_beyond_those_A": 3.28, "Voronoi_volume_A3": 8.1, "Bader_charge_e": 0.31}, "over_the_lowest_form_eV": {"r²SCAN": 1.41}}, {"form": "F", "B": {"height_A": 1.71, "neighbours_A": {"Rh": [2.0, 2.0, 2.02, 2.06, 2.06, 2.26]}, "next_atom_beyond_those_A": 3.03, "Voronoi_volume_A3": 9.2, "Bader_charge_e": 0.34}, "host_atoms_well_off_their_sites": 1, "over_the_lowest_form_eV": {"r²SCAN": 1.68}}], "lowest_form_over_the_lowest_state_of_B_here_eV": {"r²SCAN": 0.0, "PBEsol": 0.0, "RPBE": 0.0}, "main_hops": [{"hop": 1, "between_forms": ["A", "A"], "atoms_that_move_A": [["B", 2.68]], "B_at_the_top": {"height_A": 0.72, "neighbours_A": {"Rh": [2.01, 2.01, 2.05, 2.13]}, "next_atom_beyond_those_A": 2.5, "Voronoi_volume_A3": 10.8, "Bader_charge_e": 0.35}, "top_over_its_two_ends_eV": {"r²SCAN": [0.37, 0.37]}, "top_over_the_lowest_form_eV": {"r²SCAN": 0.37}}, {"hop": 2, "between_forms": ["B", "F"], "atoms_that_move_A": [["B", 2.4]], "B_at_the_top": {"height_A": 1.82, "neighbours_A": {"Rh": [1.93, 1.99, 1.99, 2.34, 2.34, 2.39]}, "next_atom_beyond_those_A": 2.87, "Voronoi_volume_A3": 10.1, "Bader_charge_e": 0.47}, "top_over_its_two_ends_eV": {"r²SCAN": [1.03, 0.11]}, "top_over_the_lowest_form_eV": {"r²SCAN": 1.79}}, {"hop": 3, "between_forms": ["B", "D"], "atoms_that_move_A": [["B", 2.74]], "B_at_the_top": {"height_A": 2.11, "neighbours_A": {"Rh": [1.91, 1.93, 1.94, 2.09]}, "next_atom_beyond_those_A": 2.74, "Voronoi_volume_A3": 10.3, "Bader_charge_e": 0.71}, "top_over_its_two_ends_eV": {"r²SCAN": [1.25, 0.91]}, "top_over_the_lowest_form_eV": {"r²SCAN": 2.01}}, {"hop": 4, "between_forms": ["C", "D"], "atoms_that_move_A": [["B", 2.67]], "B_at_the_top": {"height_A": 3.01, "neighbours_A": {"Rh": [1.94, 2.01, 2.01]}, "next_atom_beyond_those_A": 2.37, "Voronoi_volume_A3": 10.4, "Bader_charge_e": 0.43}, "top_over_its_two_ends_eV": {"r²SCAN": [1.2, 1.11]}, "top_over_the_lowest_form_eV": {"r²SCAN": 2.21}}, {"hop": 5, "between_forms": ["C", "E"], "atoms_that_move_A": [["B", 2.61]], "B_at_the_top": {"height_A": 1.98, "neighbours_A": {"Rh": [1.97, 1.97, 1.98, 2.1, 2.1, 2.21]}, "next_atom_beyond_those_A": 3.01, "Voronoi_volume_A3": 9.1, "Bader_charge_e": 0.35}, "top_over_its_two_ends_eV": {"r²SCAN": [1.41, 1.02]}, "top_over_the_lowest_form_eV": {"r²SCAN": 2.43}}], "lowest_route_along_[1-10]": {"hops_in_a_repeat": 1, "repeat_A": {"[1-10]": 2.69, "[11-4]": 0.0}, "highest_hop": 1, "migration_barrier_eV": {"r²SCAN": 0.37, "PBEsol": 0.43, "RPBE": 0.34}}, "lowest_route_along_[11-4]": {"hops_in_a_repeat": 5, "repeat_A": {"[1-10]": 5.38, "[11-4]": 8.06}, "highest_hop": 5, "migration_barrier_eV": {"r²SCAN": 2.43, "PBEsol": 2.69, "RPBE": 2.18}}}], "result": {"in the perfect crystal": {"carried_in_r²SCAN_by": "B as an interstitial", "activation_energy_eV": {"r²SCAN": 2.17, "PBEsol": 2.31, "RPBE": 2.04}}, "along [1-10]": {"carried_in_r²SCAN_by": "B as an interstitial", "activation_energy_eV": {"r²SCAN": 0.37, "PBEsol": 0.43, "RPBE": 0.34}}, "along [11-4]": {"carried_in_r²SCAN_by": "B as an interstitial", "activation_energy_eV": {"r²SCAN": 2.43, "PBEsol": 2.69, "RPBE": 2.18}}, "segregation_energy_eV_negative_if_bound": {"r²SCAN": -1.08, "PBEsol": -1.26, "RPBE": -0.91}, "easiest_top_over_the_lowest_state_in_the_perfect_crystal_eV": {"r²SCAN": -0.7, "PBEsol": -0.83, "RPBE": -0.57}, "easiest_direction_less_the_perfect_crystal_eV": {"r²SCAN": -1.79, "PBEsol": -1.87, "RPBE": -1.7}, "agreement": "The methods agree on the sign. In r²SCAN, PBEsol and RPBE the activation energy is lower along the boundary. They span 0.17 eV, or 9% of the largest.", "with_the_segregation_energy_counted": {"about": "That difference plus the segregation energy is the change in the activation energy of the flux of B, while it's dilute and in equilibrium with the perfect crystal. A strongly bound one soon fills its sites, and then gains less.", "easiest_direction_less_the_perfect_crystal_eV": {"r²SCAN": -2.87, "PBEsol": -3.14, "RPBE": -2.62}, "agreement": "The methods agree on the sign. In r²SCAN, PBEsol and RPBE that flux has a lower activation energy along the boundary. They span 0.52 eV, or 17% of the largest."}, "log10_rates": {"about": "The common logarithm of (kT/h) exp(−E/kT), per second, with that activation energy as E. The prefactor is assumed, and entropies and correlation are left out, so it may be off by a few powers of ten.", "at_100_C": {"easiest direction": {"r²SCAN": 7.9, "PBEsol": 7.1, "RPBE": 8.3, "spread": 1.2}, "perfect crystal": {"r²SCAN": -16.4, "PBEsol": -18.3, "RPBE": -14.7, "spread": 3.6}}, "at_400_C": {"easiest direction": {"r²SCAN": 10.4, "PBEsol": 9.9, "RPBE": 10.6, "spread": 0.7}, "perfect crystal": {"r²SCAN": -3.1, "PBEsol": -4.1, "RPBE": -2.1, "spread": 2.0}}}}, "structures": {"of": "B as an interstitial, at the boundary, relaxed in r²SCAN", "cell_A": [[5.3749, 8.0623, 0.0], [-5.3749, 8.0623, 0.0], [0.0, 0.0, 24.6096]], "boundary_at_z_A": 12.3, "symbols": "Rh Rh Rh Rh Rh Rh Rh Rh Rh Rh Rh Rh Rh Rh Rh Rh Rh Rh Rh Rh Rh Rh Rh Rh Rh Rh Rh Rh Rh Rh Rh Rh Rh Rh Rh Rh Rh Rh Rh Rh Rh Rh Rh Rh Rh Rh Rh Rh Rh Rh Rh Rh Rh Rh Rh Rh Rh Rh Rh Rh Rh Rh Rh Rh Rh Rh Rh Rh Rh Rh Rh Rh Rh Rh Rh Rh Rh Rh Rh Rh Rh Rh Rh Rh Rh Rh Rh Rh Rh Rh Rh Rh Rh Rh Rh Rh Rh Rh Rh Rh Rh Rh Rh Rh Rh Rh Rh Rh Rh Rh Rh Rh Rh Rh Rh Rh Rh Rh Rh Rh Rh Rh Rh Rh Rh Rh Rh Rh Rh Rh Rh Rh Rh Rh Rh Rh Rh Rh Rh Rh Rh Rh Rh Rh Rh Rh Rh Rh Rh Rh Rh Rh B", "lowest_form_A": [[-2.02, 10.11, 0.55], [-0.67, 12.27, 1.1], [-2.02, 14.61, 1.68], [-0.67, 10.58, 22.92], [-2.02, 8.24, 23.51], [-0.67, 14.14, 24.06], [0.67, 2.05, 0.55], [2.02, 4.21, 1.1], [0.67, 6.54, 1.68], [2.02, 2.51, 22.92], [0.67, 0.18, 23.51], [2.02, 6.08, 24.06], [0.67, 10.11, 0.55], [2.02, 12.27, 1.1], [0.67, 14.61, 1.68], [2.02, 10.58, 22.92], [0.67, 8.24, 23.51], [2.02, 14.14, 24.06], [3.36, 10.11, 0.55], [4.7, 12.27, 1.1], [3.36, 14.61, 1.68], [4.7, 10.58, 22.92], [3.36, 8.24, 23.51], [4.7, 14.14, 24.06], [-0.67, 8.73, 2.36], [-2.02, 10.98, 3.01], [-0.67, 13.22, 3.6], [-2.02, 15.44, 4.24], [-0.67, 9.62, 4.9], [-2.02, 11.88, 5.51], [-0.67, 14.1, 6.14], [-2.02, 8.26, 6.78], [-0.67, 10.52, 7.39], [-2.02, 12.76, 8.05], [-0.67, 14.98, 8.68], [-2.02, 9.17, 9.28], [-0.67, 11.42, 9.94], [-2.02, 13.6, 10.63], [-0.67, 15.93, 11.18], [-2.02, 10.04, 11.76], [-0.67, 14.09, 12.86], [-2.02, 11.93, 13.4], [-0.68, 9.59, 13.99], [-2.02, 15.47, 14.68], [-0.67, 13.22, 15.32], [-2.02, 10.97, 15.92], [-0.67, 8.75, 16.56], [-2.01, 14.57, 17.22], [-0.67, 12.3, 17.83], [-2.02, 10.09, 18.46], [-0.67, 15.93, 19.1], [-2.02, 13.67, 19.71], [-0.67, 11.43, 20.37], [-2.02, 9.2, 21.0], [-0.67, 15.02, 21.6], [-2.02, 12.76, 22.25], [2.02, 0.66, 2.36], [0.67, 2.92, 3.01], [2.02, 5.16, 3.6], [0.67, 7.38, 4.24], [2.02, 1.56, 4.89], [0.67, 3.82, 5.51], [2.02, 6.04, 6.14], [0.67, 0.2, 6.77], [2.02, 2.46, 7.39], [0.67, 4.69, 8.04], [2.02, 6.92, 8.68], [0.67, 1.1, 9.27], [2.04, 3.35, 9.92], [0.68, 5.54, 10.62], [2.01, 7.87, 11.18], [0.68, 1.96, 11.75], [2.03, 6.05, 12.87], [0.7, 3.84, 13.43], [2.01, 1.53, 13.99], [0.68, 7.41, 14.69], [2.01, 5.16, 15.33], [0.67, 2.91, 15.94], [2.01, 0.69, 16.56], [0.67, 6.51, 17.22], [2.02, 4.24, 17.83], [0.67, 2.02, 18.47], [2.02, 7.87, 19.1], [0.67, 5.6, 19.71], [2.01, 3.36, 20.37], [0.67, 1.14, 21.0], [2.01, 6.95, 21.6], [0.67, 4.7, 22.25], [2.01, 8.73, 2.36], [0.67, 10.98, 3.01], [2.02, 13.22, 3.6], [0.67, 15.44, 4.24], [2.01, 9.62, 4.89], [0.67, 11.88, 5.51], [2.02, 14.1, 6.14], [0.67, 8.26, 6.78], [2.02, 10.52, 7.39], [0.67, 12.76, 8.05], [2.01, 14.98, 8.68], [0.67, 9.17, 9.28], [2.0, 11.41, 9.92], [0.67, 13.6, 10.63], [2.02, 15.93, 11.18], [0.67, 10.04, 11.76], [2.0, 14.11, 12.87], [0.67, 11.93, 13.4], [2.02, 9.6, 14.0], [0.67, 15.47, 14.68], [2.02, 13.22, 15.33], [0.67, 10.97, 15.92], [2.02, 8.75, 16.56], [0.67, 14.57, 17.22], [2.01, 12.3, 17.83], [0.67, 10.09, 18.46], [2.02, 15.93, 19.1], [0.67, 13.67, 19.71], [2.01, 11.43, 20.37], [0.67, 9.2, 21.0], [2.01, 15.02, 21.6], [0.67, 12.76, 22.25], [4.7, 8.73, 2.36], [3.36, 10.98, 3.01], [4.7, 13.22, 3.6], [3.36, 15.45, 4.24], [4.7, 9.61, 4.88], [3.36, 11.88, 5.51], [4.7, 14.1, 6.14], [3.36, 8.26, 6.77], [4.7, 10.5, 7.35], [3.36, 12.75, 8.04], [4.7, 14.98, 8.68], [3.36, 9.16, 9.27], [4.7, 11.4, 9.91], [3.35, 13.61, 10.62], [4.7, 15.96, 11.18], [3.35, 10.02, 11.75], [4.7, 14.15, 12.87], [3.33, 11.91, 13.43], [4.7, 9.59, 14.0], [3.35, 15.47, 14.69], [4.7, 13.22, 15.35], [3.36, 10.97, 15.94], [4.7, 8.74, 16.56], [3.36, 14.57, 17.22], [4.7, 12.3, 17.84], [3.36, 10.09, 18.47], [4.7, 15.93, 19.1], [3.36, 13.67, 19.71], [4.7, 11.43, 20.37], [3.36, 9.2, 21.0], [4.7, 15.02, 21.6], [3.36, 12.76, 22.25], [-0.68, 4.14, 11.83]], "top_of_the_easiest_route_A": [[-2.02, 10.11, 0.55], [-0.67, 12.27, 1.1], [-2.02, 14.61, 1.68], [-0.67, 10.58, 22.92], [-2.02, 8.24, 23.51], [-0.67, 14.14, 24.06], [0.67, 2.05, 0.55], [2.02, 4.21, 1.1], [0.67, 6.54, 1.68], [2.02, 2.51, 22.92], [0.67, 0.18, 23.51], [2.02, 6.08, 24.06], [0.67, 10.11, 0.55], [2.02, 12.27, 1.1], [0.67, 14.61, 1.68], [2.02, 10.58, 22.92], [0.67, 8.24, 23.51], [2.02, 14.14, 24.06], [3.36, 10.11, 0.55], [4.7, 12.27, 1.1], [3.36, 14.61, 1.68], [4.7, 10.58, 22.92], [3.36, 8.24, 23.51], [4.7, 14.14, 24.06], [-0.67, 8.73, 2.36], [-2.01, 10.98, 3.01], [-0.67, 13.23, 3.6], [-2.02, 15.45, 4.24], [-0.67, 9.64, 4.9], [-2.01, 11.89, 5.51], [-0.67, 14.11, 6.14], [-2.01, 8.28, 6.77], [-0.67, 10.53, 7.4], [-2.01, 12.77, 8.05], [-0.67, 15.0, 8.68], [-2.01, 9.18, 9.29], [-0.66, 11.44, 9.94], [-2.01, 13.62, 10.62], [-0.66, 15.94, 11.19], [-2.01, 10.06, 11.76], [-0.68, 14.07, 12.85], [-2.03, 11.91, 13.42], [-0.68, 9.57, 13.99], [-2.02, 15.44, 14.68], [-0.68, 13.2, 15.33], [-2.02, 10.95, 15.92], [-0.68, 8.72, 16.56], [-2.02, 14.55, 17.22], [-0.68, 12.29, 17.83], [-2.02, 10.07, 18.46], [-0.68, 15.91, 19.1], [-2.02, 13.65, 19.71], [-0.68, 11.42, 20.37], [-2.02, 9.19, 21.0], [-0.68, 15.01, 21.6], [-2.02, 12.76, 22.25], [2.02, 0.67, 2.36], [0.67, 2.92, 3.0], [2.02, 5.17, 3.6], [0.68, 7.39, 4.24], [2.02, 1.57, 4.89], [0.68, 3.83, 5.51], [2.02, 6.05, 6.14], [0.66, 0.22, 6.76], [2.02, 2.47, 7.39], [0.68, 4.71, 8.04], [2.02, 6.94, 8.68], [0.67, 1.12, 9.28], [2.04, 3.37, 9.93], [0.69, 5.57, 10.6], [2.01, 7.87, 11.18], [0.68, 1.98, 11.76], [2.01, 6.01, 12.85], [0.68, 3.83, 13.43], [2.01, 1.5, 13.99], [0.66, 7.38, 14.67], [2.01, 5.14, 15.33], [0.67, 2.88, 15.93], [2.01, 0.66, 16.56], [0.67, 6.49, 17.22], [2.01, 4.23, 17.83], [0.67, 2.01, 18.47], [2.01, 7.85, 19.1], [0.67, 5.59, 19.71], [2.01, 3.35, 20.37], [0.67, 1.13, 21.0], [2.01, 6.95, 21.6], [0.67, 4.7, 22.25], [2.02, 8.73, 2.36], [0.67, 10.99, 3.01], [2.02, 13.23, 3.6], [0.67, 15.45, 4.24], [2.02, 9.64, 4.89], [0.67, 11.9, 5.51], [2.02, 14.12, 6.14], [0.68, 8.28, 6.77], [2.02, 10.54, 7.39], [0.68, 12.77, 8.06], [2.0, 15.02, 8.65], [0.69, 9.19, 9.29], [2.02, 11.44, 9.94], [0.66, 13.64, 10.61], [2.01, 15.96, 11.21], [0.68, 10.05, 11.77], [2.0, 14.07, 12.86], [0.65, 11.91, 13.43], [2.01, 9.56, 14.01], [0.67, 15.44, 14.68], [2.0, 13.21, 15.35], [0.67, 10.95, 15.93], [2.01, 8.72, 16.56], [0.66, 14.55, 17.23], [2.01, 12.29, 17.84], [0.67, 10.07, 18.47], [2.01, 15.92, 19.1], [0.67, 13.66, 19.72], [2.01, 11.42, 20.38], [0.67, 9.19, 21.0], [2.01, 15.01, 21.6], [0.67, 12.76, 22.25], [4.7, 8.73, 2.36], [3.36, 10.99, 3.0], [4.71, 13.23, 3.6], [3.36, 15.46, 4.24], [4.7, 9.63, 4.87], [3.36, 11.9, 5.51], [4.71, 14.12, 6.14], [3.36, 8.27, 6.77], [4.7, 10.52, 7.36], [3.36, 12.78, 8.02], [4.72, 15.02, 8.66], [3.36, 9.17, 9.27], [4.76, 11.42, 9.9], [3.35, 13.74, 10.55], [4.71, 15.97, 11.21], [3.36, 10.0, 11.79], [4.69, 14.06, 12.84], [3.32, 11.88, 13.53], [4.7, 9.56, 14.02], [3.35, 15.44, 14.68], [4.7, 13.2, 15.35], [3.36, 10.93, 15.99], [4.7, 8.72, 16.56], [3.35, 14.55, 17.22], [4.7, 12.29, 17.84], [3.35, 10.06, 18.49], [4.7, 15.92, 19.1], [3.36, 13.66, 19.71], [4.7, 11.42, 20.38], [3.36, 9.19, 21.01], [4.7, 15.01, 21.6], [3.36, 12.76, 22.25], [-1.59, 4.01, 11.58]]}, "run_times": ["search for forms and paths on the learned potential PET-MAD, 13 runs (108 to 153 atoms): 2 to 747 s each on 8 vCPUs (AMD EPYC, Intel Xeon).", "search for forms and paths on the learned potential PET-MAD (153 atoms): 2,300 s on 16 vCPUs (AMD EPYC).", "force constants on the learned potential PET-MAD, from which DFT's optimiser starts, 14 runs (152 to 153 atoms): 37 to 118 s each on 8 vCPUs (AMD EPYC, Intel Xeon).", "r²SCAN relaxations of forms, paths and saddles in the DFT code, 7 runs (108 to 153 atoms): 263 to 1,301 s each on 8 vCPUs (AMD EPYC, AMD EPYC 9755, Intel Xeon, Intel Xeon 6975P-C).", "r²SCAN single point, with a search for lower electronic states, in the DFT code (152 atoms): 1,384 s on 16 vCPUs (Intel Xeon).", "PBEsol stresses of the perfect crystal, for its lattice, in the DFT code (1 atoms): 6 s on 16 vCPUs (AMD EPYC).", "PBEsol single point, with a search for lower electronic states, in the DFT code, 4 runs (152 to 153 atoms): 25 to 32 s each on one H100.", "RPBE stresses of the perfect crystal, for its lattice, in the DFT code (1 atoms): 5 s on 16 vCPUs (AMD EPYC).", "RPBE single point, with a search for lower electronic states, in the DFT code, 4 runs (152 to 153 atoms): 26 s each on one H100.", "r²SCAN relaxations of forms, paths and saddles in the DFT code, 13 runs (153 atoms): 14 to 66 s each on one H100.", "r²SCAN single point, with a search for lower electronic states, in the DFT code, 14 runs (108 to 153 atoms): 33 to 64 s each on one H100.", "r²SCAN single point, with a search for lower electronic states, in the DFT code, 2 runs (108 to 152 atoms): 39 to 58 s each on one H200.", "PBEsol single point, with a search for lower electronic states, in the DFT code (152 atoms): 22 s on one H200.", "RPBE single point, with a search for lower electronic states, in the DFT code (152 atoms): 24 s on one H200.", "PBEsol single point, with a search for lower electronic states, in the DFT code, 4 runs (108 to 109 atoms): 139 to 710 s each on 8 vCPUs (AMD EPYC, Intel Xeon).", "RPBE single point, with a search for lower electronic states, in the DFT code, 4 runs (108 to 109 atoms): 259 to 417 s each on 8 vCPUs (AMD EPYC, Intel Xeon)."]}